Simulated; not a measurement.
{"series": "Guests in NbB₂, between the sites", "what_changes": "the guest", "about": "These values are gathered from the members' own records, and the series may have further members that aren't given here. A pair of members is compared in the methods that have both. The methods disagree on it if two put it in opposite orders, each by more than any stated margin, and it's otherwise too close to tell if one is within that margin. Signs are counted likewise. A percentage is null where the mean size is within the margin. Agreement between methods doesn't show that they're right.", "quantities": [{"quantity": "the solution energy from the guest's element, in eV", "methods_and_checks": ["Calculated in the DFT code at 0 K, at r²SCAN's structures, which began from a learned potential's search. The other methods are single points. These solution energies haven't been checked against measurements."], "members": [{"member": "Li", "note": "In its lowest form the guest has taken a host atom's site, and pushed that atom out. Its own record lists a doubt.", "r²SCAN": 6.21, "PBEsol": 6.37, "RPBE": 6.12, "optB86b-vdW": 6.15}, {"member": "Be", "note": "In its lowest form the guest has taken a host atom's site, and pushed that atom out. Its own record lists a doubt.", "r²SCAN": 5.02, "PBEsol": 5.19, "RPBE": 4.85, "optB86b-vdW": 4.92}, {"member": "Na", "note": "In its lowest form the guest has taken a host atom's site, and pushed that atom out. Its own record lists a doubt.", "r²SCAN": 11.44, "PBEsol": 11.72, "RPBE": 11.43, "optB86b-vdW": 11.3}, {"member": "Mg", "note": "In its lowest form the guest has taken a host atom's site, and pushed that atom out. Its own record lists a doubt.", "r²SCAN": 9.59, "PBEsol": 9.83, "RPBE": 9.44, "optB86b-vdW": 9.42}, {"member": "Al", "note": "In its lowest form the guest has taken a host atom's site, and pushed that atom out. Its own record lists a doubt.", "r²SCAN": 7.97, "PBEsol": 8.21, "RPBE": 7.78, "optB86b-vdW": 7.84}, {"member": "Si", "note": "In its lowest form the guest has taken a host atom's site, and pushed that atom out. Its own record lists a doubt.", "r²SCAN": 7.69, "PBEsol": 7.69, "RPBE": 7.44, "optB86b-vdW": 7.55}, {"member": "Ti", "note": "In its lowest form the guest has taken a host atom's site, and pushed that atom out. Its own record lists a doubt.", "r²SCAN": 9.31, "PBEsol": 9.42, "RPBE": 9.08, "optB86b-vdW": 9.07}, {"member": "V", "note": "In its lowest form the guest has taken a host atom's site, and pushed that atom out. Its own record lists a doubt.", "r²SCAN": 7.96, "PBEsol": 8.14, "RPBE": 7.77, "optB86b-vdW": 7.83}, {"member": "Cr", "note": "In its lowest form the guest has taken a host atom's site, and pushed that atom out. Its own record lists a doubt.", "r²SCAN": 7.27, "PBEsol": 7.15, "RPBE": 6.83, "optB86b-vdW": 6.88}, {"member": "Mn", "note": "In its lowest form the guest has taken a host atom's site, and pushed that atom out. Its own record lists a doubt.", "r²SCAN": 6.04, "PBEsol": 5.77, "RPBE": 5.56, "optB86b-vdW": 5.55}, {"member": "Fe", "note": "In its lowest form the guest has taken a host atom's site, and pushed that atom out. Its own record lists a doubt.", "r²SCAN": 5.38, "PBEsol": 4.96, "RPBE": 4.88, "optB86b-vdW": 4.81}, {"member": "Co", "note": "In its lowest form the guest has taken a host atom's site, and pushed that atom out. Its own record lists a doubt.", "r²SCAN": 4.59, "PBEsol": 4.52, "RPBE": 4.4, "optB86b-vdW": 4.38}, {"member": "Ni", "note": "In its lowest form the guest has taken a host atom's site, and pushed that atom out. Its own record lists a doubt.", "r²SCAN": 4.54, "PBEsol": 4.69, "RPBE": 4.53, "optB86b-vdW": 4.54}, {"member": "Cu", "note": "In its lowest form the guest has taken a host atom's site, and pushed that atom out. Its own record lists a doubt.", "r²SCAN": 6.04, "PBEsol": 6.21, "RPBE": 6.04, "optB86b-vdW": 6.05}, {"member": "Zn", "note": "In its lowest form the guest has taken a host atom's site, and pushed that atom out. Its own record lists a doubt.", "r²SCAN": 7.37, "PBEsol": 7.54, "RPBE": 7.39, "optB86b-vdW": 7.35}, {"member": "Ga", "note": "In its lowest form the guest has taken a host atom's site, and pushed that atom out. Its own record lists a doubt.", "r²SCAN": 8.21, "PBEsol": 8.35, "RPBE": 8.17, "optB86b-vdW": 8.16}, {"member": "Ge", "note": "In its lowest form the guest has taken a host atom's site, and pushed that atom out. Its own record lists a doubt.", "r²SCAN": 9.38, "PBEsol": 9.37, "RPBE": 9.19, "optB86b-vdW": 9.19}, {"member": "Mo", "note": "In its lowest form the guest has taken a host atom's site, and pushed that atom out. Its own record lists a doubt.", "r²SCAN": 9.65, "PBEsol": 9.88, "RPBE": 9.31, "optB86b-vdW": 9.5}, {"member": "Ru", "note": "In its lowest form the guest has taken a host atom's site, and pushed that atom out. Its own record lists a doubt.", "r²SCAN": 6.55, "PBEsol": 6.89, "RPBE": 6.42, "optB86b-vdW": 6.61}, {"member": "Rh", "note": "In its lowest form the guest has taken a host atom's site, and pushed that atom out. Its own record lists a doubt.", "r²SCAN": 5.87, "PBEsol": 6.15, "RPBE": 5.79, "optB86b-vdW": 5.93}, {"member": "Pd", "note": "In its lowest form the guest has taken a host atom's site, and pushed that atom out. Its own record lists a doubt.", "r²SCAN": 6.79, "PBEsol": 6.9, "RPBE": 6.67, "optB86b-vdW": 6.72}, {"member": "Ag", "note": "In its lowest form the guest has taken a host atom's site, and pushed that atom out. Its own record lists a doubt.", "r²SCAN": 9.47, "PBEsol": 9.43, "RPBE": 9.3, "optB86b-vdW": 9.25}, {"member": "Cd", "note": "In its lowest form the guest has taken a host atom's site, and pushed that atom out. Its own record lists a doubt.", "r²SCAN": 11.11, "PBEsol": 11.12, "RPBE": 11.0, "optB86b-vdW": 10.87}, {"member": "In", "note": "In its lowest form the guest has taken a host atom's site, and pushed that atom out. Its own record lists a doubt.", "r²SCAN": 12.11, "PBEsol": 12.22, "RPBE": 12.03, "optB86b-vdW": 11.95}, {"member": "Sn", "note": "In its lowest form the guest has taken a host atom's site, and pushed that atom out. Its own record lists a doubt.", "r²SCAN": 12.88, "PBEsol": 12.94, "RPBE": 12.58, "optB86b-vdW": 12.61}, {"member": "Sb", "note": "In its lowest form the guest has taken a host atom's site, and pushed that atom out. Its own record lists a doubt.", "r²SCAN": 13.83, "PBEsol": 13.82, "RPBE": 13.41, "optB86b-vdW": 13.5}, {"member": "Ta", "note": "Its own record lists a doubt.", "r²SCAN": 11.23, "PBEsol": 11.46, "RPBE": 10.89, "optB86b-vdW": 11.06}, {"member": "W", "note": "In its lowest form the guest has taken a host atom's site, and pushed that atom out. Its own record lists a doubt.", "r²SCAN": 10.42, "PBEsol": 10.65, "RPBE": 10.07, "optB86b-vdW": 10.22}, {"member": "Re", "note": "In its lowest form the guest has taken a host atom's site, and pushed that atom out. Its own record lists a doubt.", "r²SCAN": 8.57, "PBEsol": 8.94, "RPBE": 8.36, "optB86b-vdW": 8.56}, {"member": "Os", "note": "In its lowest form the guest has taken a host atom's site, and pushed that atom out. Its own record lists a doubt.", "r²SCAN": 7.36, "PBEsol": 7.76, "RPBE": 7.2, "optB86b-vdW": 7.42}, {"member": "Ir", "note": "In its lowest form the guest has taken a host atom's site, and pushed that atom out. Its own record lists a doubt.", "r²SCAN": 6.3, "PBEsol": 6.69, "RPBE": 6.2, "optB86b-vdW": 6.39}, {"member": "Pt", "note": "In its lowest form the guest has taken a host atom's site, and pushed that atom out. Its own record lists a doubt.", "r²SCAN": 6.58, "PBEsol": 6.85, "RPBE": 6.47, "optB86b-vdW": 6.62}, {"member": "Au", "note": "In its lowest form the guest has taken a host atom's site, and pushed that atom out. Its own record lists a doubt.", "r²SCAN": 8.96, "PBEsol": 9.03, "RPBE": 8.77, "optB86b-vdW": 8.83}], "agreement": {"margin": 0.05, "PBEsol against r²SCAN": {"on_each_member's_sign": {"agree": 33, "disagree": 0}, "on_each_pair's_order": {"agree": 515, "disagree": 3, "too_close_to_tell": 10}, "mean_difference": 0.126, "mean_absolute_difference_as_percent_of_the_mean_size": 2.2, "mean_absolute_difference_in_changes_between_members_as_percent_of_their_mean_size": 7.1}, "RPBE against r²SCAN": {"on_each_member's_sign": {"agree": 33, "disagree": 0}, "on_each_pair's_order": {"agree": 517, "disagree": 3, "too_close_to_tell": 8}, "mean_difference": -0.192, "mean_absolute_difference_as_percent_of_the_mean_size": 2.3, "mean_absolute_difference_in_changes_between_members_as_percent_of_their_mean_size": 5.6}, "optB86b-vdW against r²SCAN": {"on_each_member's_sign": {"agree": 33, "disagree": 0}, "on_each_pair's_order": {"agree": 521, "disagree": 2, "too_close_to_tell": 5}, "mean_difference": -0.141, "mean_absolute_difference_as_percent_of_the_mean_size": 2.0, "mean_absolute_difference_in_changes_between_members_as_percent_of_their_mean_size": 6.2}}}, {"quantity": "the migration barrier as an interstitial, along the easiest direction, in eV", "methods_and_checks": ["Calculated in the DFT code at 0 K, at r²SCAN's structures, which began from a learned potential's search. The other methods are single points. Interstitials' barriers in compounds haven't been checked against measurements."], "members": [{"member": "Li", "note": "In its lowest form the guest has taken a host atom's site, and pushed that atom out. Its own record lists a doubt.", "r²SCAN": 0.38, "PBEsol": 0.23, "RPBE": 0.42, "optB86b-vdW": 0.3}, {"member": "Be", "note": "In its lowest form the guest has taken a host atom's site, and pushed that atom out. Its own record lists a doubt.", "r²SCAN": 1.63, "PBEsol": 1.39, "RPBE": 1.55, "optB86b-vdW": 1.5}, {"member": "Na", "note": "In its lowest form the guest has taken a host atom's site, and pushed that atom out. Its own record lists a doubt.", "r²SCAN": 0.85, "PBEsol": 0.81, "RPBE": 0.96, "optB86b-vdW": 0.83}, {"member": "Mg", "note": "In its lowest form the guest has taken a host atom's site, and pushed that atom out. Its own record lists a doubt.", "r²SCAN": 2.67, "PBEsol": 2.54, "RPBE": 2.63, "optB86b-vdW": 2.55}, {"member": "Al", "note": "In its lowest form the guest has taken a host atom's site, and pushed that atom out. Its own record lists a doubt.", "r²SCAN": 3.61, "PBEsol": 3.45, "RPBE": 3.42, "optB86b-vdW": 3.46}, {"member": "Si", "note": "In its lowest form the guest has taken a host atom's site, and pushed that atom out. Its own record lists a doubt.", "r²SCAN": 3.55, "PBEsol": 3.36, "RPBE": 3.36, "optB86b-vdW": 3.36}, {"member": "Ti", "note": "In its lowest form the guest has taken a host atom's site, and pushed that atom out. Its own record lists a doubt.", "r²SCAN": 1.15, "PBEsol": 0.99, "RPBE": 1.2, "optB86b-vdW": 1.03}, {"member": "V", "note": "In its lowest form the guest has taken a host atom's site, and pushed that atom out. Its own record lists a doubt.", "r²SCAN": 1.34, "PBEsol": 1.21, "RPBE": 1.4, "optB86b-vdW": 1.23}, {"member": "Cr", "note": "In its lowest form the guest has taken a host atom's site, and pushed that atom out. Its own record lists a doubt.", "r²SCAN": 1.49, "PBEsol": 1.36, "RPBE": 1.52, "optB86b-vdW": 1.38}, {"member": "Mn", "note": "In its lowest form the guest has taken a host atom's site, and pushed that atom out. Its own record lists a doubt.", "r²SCAN": 1.72, "PBEsol": 1.56, "RPBE": 1.72, "optB86b-vdW": 1.59}, {"member": "Fe", "note": "In its lowest form the guest has taken a host atom's site, and pushed that atom out. Its own record lists a doubt.", "r²SCAN": 2.03, "PBEsol": 1.9, "RPBE": 2.02, "optB86b-vdW": 1.91}, {"member": "Co", "note": "In its lowest form the guest has taken a host atom's site, and pushed that atom out. Its own record lists a doubt.", "r²SCAN": 2.22, "PBEsol": 2.11, "RPBE": 2.21, "optB86b-vdW": 2.11}, {"member": "Ni", "note": "In its lowest form the guest has taken a host atom's site, and pushed that atom out. Its own record lists a doubt.", "r²SCAN": 2.43, "PBEsol": 2.31, "RPBE": 2.38, "optB86b-vdW": 2.31}, {"member": "Cu", "note": "In its lowest form the guest has taken a host atom's site, and pushed that atom out. Its own record lists a doubt.", "r²SCAN": 2.82, "PBEsol": 2.68, "RPBE": 2.74, "optB86b-vdW": 2.68}, {"member": "Zn", "note": "In its lowest form the guest has taken a host atom's site, and pushed that atom out. Its own record lists a doubt.", "r²SCAN": 3.44, "PBEsol": 3.25, "RPBE": 3.3, "optB86b-vdW": 3.26}, {"member": "Ga", "note": "In its lowest form the guest has taken a host atom's site, and pushed that atom out. Its own record lists a doubt.", "r²SCAN": 3.93, "PBEsol": 3.73, "RPBE": 3.75, "optB86b-vdW": 3.71}, {"member": "Ge", "note": "In its lowest form the guest has taken a host atom's site, and pushed that atom out. Its own record lists a doubt.", "r²SCAN": 3.44, "PBEsol": 3.54, "RPBE": 3.21, "optB86b-vdW": 3.31}, {"member": "Mo", "note": "In its lowest form the guest has taken a host atom's site, and pushed that atom out. Its own record lists a doubt.", "r²SCAN": 2.26, "PBEsol": 2.1, "RPBE": 2.21, "optB86b-vdW": 2.1}, {"member": "Ru", "note": "In its lowest form the guest has taken a host atom's site, and pushed that atom out. Its own record lists a doubt.", "r²SCAN": 3.23, "PBEsol": 3.11, "RPBE": 3.14, "optB86b-vdW": 3.08}, {"member": "Rh", "note": "In its lowest form the guest has taken a host atom's site, and pushed that atom out. Its own record lists a doubt.", "r²SCAN": 3.52, "PBEsol": 3.46, "RPBE": 3.42, "optB86b-vdW": 3.38}, {"member": "Pd", "note": "In its lowest form the guest has taken a host atom's site, and pushed that atom out. Its own record lists a doubt.", "r²SCAN": 3.69, "PBEsol": 3.66, "RPBE": 3.6, "optB86b-vdW": 3.57}, {"member": "Ag", "note": "In its lowest form the guest has taken a host atom's site, and pushed that atom out. Its own record lists a doubt.", "r²SCAN": 3.93, "PBEsol": 3.87, "RPBE": 3.82, "optB86b-vdW": 3.8}, {"member": "Cd", "note": "In its lowest form the guest has taken a host atom's site, and pushed that atom out. Its own record lists a doubt.", "r²SCAN": 2.85, "PBEsol": 2.69, "RPBE": 2.64, "optB86b-vdW": 2.76}, {"member": "In", "note": "In its lowest form the guest has taken a host atom's site, and pushed that atom out. Its own record lists a doubt.", "r²SCAN": 2.56, "PBEsol": 2.37, "RPBE": 2.35, "optB86b-vdW": 2.45}, {"member": "Sn", "note": "In its lowest form the guest has taken a host atom's site, and pushed that atom out. Its own record lists a doubt.", "r²SCAN": 2.19, "PBEsol": 2.33, "RPBE": 2.02, "optB86b-vdW": 2.19}, {"member": "Sb", "note": "In its lowest form the guest has taken a host atom's site, and pushed that atom out. Its own record lists a doubt.", "r²SCAN": 1.98, "PBEsol": 2.02, "RPBE": 1.8, "optB86b-vdW": 1.91}, {"member": "Ta", "note": "Its own record lists a doubt.", "r²SCAN": 1.32, "PBEsol": 1.16, "RPBE": 1.21, "optB86b-vdW": 1.15}, {"member": "W", "note": "In its lowest form the guest has taken a host atom's site, and pushed that atom out. Its own record lists a doubt.", "r²SCAN": 2.14, "PBEsol": 2.13, "RPBE": 1.99, "optB86b-vdW": 2.11}, {"member": "Re", "note": "In its lowest form the guest has taken a host atom's site, and pushed that atom out. Its own record lists a doubt.", "r²SCAN": 3.19, "PBEsol": 2.91, "RPBE": 2.93, "optB86b-vdW": 2.97}, {"member": "Os", "note": "In its lowest form the guest has taken a host atom's site, and pushed that atom out. Its own record lists a doubt.", "r²SCAN": 3.91, "PBEsol": 3.74, "RPBE": 3.77, "optB86b-vdW": 3.71}, {"member": "Ir", "note": "In its lowest form the guest has taken a host atom's site, and pushed that atom out. Its own record lists a doubt.", "r²SCAN": 4.36, "PBEsol": 4.26, "RPBE": 4.2, "optB86b-vdW": 4.16}, {"member": "Pt", "note": "In its lowest form the guest has taken a host atom's site, and pushed that atom out. Its own record lists a doubt.", "r²SCAN": 4.57, "PBEsol": 4.49, "RPBE": 4.39, "optB86b-vdW": 4.38}, {"member": "Au", "note": "In its lowest form the guest has taken a host atom's site, and pushed that atom out. Its own record lists a doubt.", "r²SCAN": 4.08, "PBEsol": 4.01, "RPBE": 3.8, "optB86b-vdW": 3.92}], "agreement": {"margin": 0.05, "all methods": {"on_each_member's_sign": {"agree": 33, "disagree": 0}, "on_each_pair's_order": {"agree": 498, "disagree": 8, "too_close_to_tell": 22}}, "PBEsol against r²SCAN": {"on_each_member's_sign": {"agree": 33, "disagree": 0}, "on_each_pair's_order": {"agree": 506, "disagree": 4, "too_close_to_tell": 18}, "mean_difference": -0.114, "mean_absolute_difference_as_percent_of_the_mean_size": 4.9, "mean_absolute_difference_in_changes_between_members_as_percent_of_their_mean_size": 7.5}, "RPBE against r²SCAN": {"on_each_member's_sign": {"agree": 33, "disagree": 0}, "on_each_pair's_order": {"agree": 506, "disagree": 0, "too_close_to_tell": 22}, "mean_difference": -0.103, "mean_absolute_difference_as_percent_of_the_mean_size": 4.5, "mean_absolute_difference_in_changes_between_members_as_percent_of_their_mean_size": 9.0}, "optB86b-vdW against r²SCAN": {"on_each_member's_sign": {"agree": 33, "disagree": 0}, "on_each_pair's_order": {"agree": 512, "disagree": 1, "too_close_to_tell": 15}, "mean_difference": -0.131, "mean_absolute_difference_as_percent_of_the_mean_size": 4.9, "mean_absolute_difference_in_changes_between_members_as_percent_of_their_mean_size": 4.6}}}]}